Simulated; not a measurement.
{"property": "local vibrational modes of a defect", "host": "quartz-type GeO₂", "formula": "GeO2", "defect": "a vacancy of Ge paired with an interstitial H", "symbol": "v_Ge–H_i", "charge": "-1", "space_group_of_the_host": "P3_121", "series": ["Local modes of an interstitial H paired with another defect, in quartz-type GeO₂", "Local modes of v_Ge–H_i in quartz-type GeO₂, by charge", "Local modes of v_Ge–H_i(-1) across hosts"], "method": "Every value is calculated by DFT, and not measured, in the plane-wave PAW program VASP 6.6.1, and is in the meta-GGA r²SCAN unless it's under another method's name. The cell has 126 sites, on the lattice of r²SCAN in our DFT code, with one mean-value k-point, a cutoff of 500 eV and the PAW files Ge_d, H_GW and O_GW_new. Its charge has a uniform background, and its forces no correction for that. Each run began with a rough one in PBEsol, from neutral atoms, whose mismatch in charge can set off a BRMIX warning there. The form and spin that it starts from were the lowest at this charge in HSE06, in a search of many sites, shapes and spins in our DFT code, on an earlier build, in which this charge is stable for some Fermi levels. That leaves out states whose carrier spreads into the host's bands. Such a search misses a lower form in about 4% of cases. r²SCAN relaxed that start, and moved each light atom (H#2 and O#1) by ±0.02 Å along three axes. The other force constants began as the perfect supercell's in r²SCAN, with guessed springs for new bonds. Those that a local mode needs were then calculated, by further moves along it, until at least 95% of it lay along calculated moves. That analysis is by our own code. To compare methods, r²SCAN, the screened hybrid HSE06 and the GGAs PBEsol and RPBE were each set to relax the defect in a cell of 72 sites with one k-point, and to move it there along the highest of those modes, up to three (only the highest of a degenerate set), allowing for a small change in their shape. All keep that one lattice. Each method's own would change its values. A stretch's anharmonic levels solve Schrödinger's equation on r²SCAN's curve along that mode alone. That leaves out its coupling to bends, rotation and the neighbours' own motion, which matters most for H between two atoms or in a strong hydrogen bond. There is no dispersion term, spin–orbit coupling, temperature or zero-point expansion of the lattice.", "lab_check": "For modes of H, r²SCAN passed a check against 43 measured lines, mostly stretches, in Si, Ge, III–V and II–VI compounds and oxides. Taking the anharmonic fundamental where one is given, it was 3.3% off on average and 12% at worst, and its changes between defects in one host were 15% off, with the right sign in all 61 that were over 3%. Ten of those stretches have only a harmonic value, which was 5% too high on average. With the same anharmonic shifts, HSE06 was about 4% off (mostly too high), PBEsol 6% (mostly too low) and RPBE 3%. For modes of heavier atoms, r²SCAN passed a check against 45 measured lines in semiconductors, with none in an oxide. It found no mode for one. Its harmonic values of the rest were 2.0% off on average and 9% at worst, and its changes between defects in one host were 8% off, with the right sign in 269 of the 270 that were over 3%. HSE06 was about 2% off, and PBEsol and RPBE 3 to 4% too low. Over both H and heavier atoms, 45 isotope shifts were 4.6% off. Most of the measured lines were read in abstracts, reviews and tables, and no mode in a gap of the host's bands was among them.", "known_error": "Most defects' modes in such crystals differ by under 3% between this cell and a smaller one. But among those for which the smaller was given up, as here, they differed by up to 15%, and no cell larger than this one was tried. Harder PAW files at 950 eV changed 115 defects' modes by 0.5% on average and 7% at most. Moving every atom changed three defects' by at most 0.2%. A mode near a band's edge can count as local in one cell and not in another, and one can be missed if it's weakly localised, above all in a gap, or if it lies mostly on a displaced neighbour. Under 1,000 cm⁻¹ HSE06's values, which come from its forces, are now and then rough. ", "definitions": "A local mode here lies outside the perfect crystal's phonon bands (over 1% above their top, or in a gap and 2.5% clear of them), and has at least 30% of its kinetic energy on the light atoms and their neighbours. The defect's other atoms may have modes of their own, which are given apart, and only where they were calculated and lie over 2% above the bands. The point group is that of the atoms within about 3 Å of the defect, to 0.05 Å. Modes that it makes degenerate are given as one, at their mean, since the cell's shape and its k-points can split them, and can lower the point group too. Wavenumbers are harmonic unless they're called anharmonic, and are for each element's commonest isotope. Whether a mode shows in infrared absorption or Raman scattering isn't calculated. A light atom's force constants and own wavenumbers are with every other atom held, along its three principal axes, and aren't lines of a spectrum. Its quartiles are those of the wavenumbers among which its kinetic energy along that axis is shared once all atoms move. Inside the host's bands these are rough, since they rest mostly on the perfect crystal's force constants, and are no sharp lines. A small v is a vacancy.", "notes": ["The perfect host's force constants were calculated with the PAW file Ge_d_GW in place of Ge_d.", "A smaller cell, of 72 sites, was tried first and given up. A light atom's bond came out 0.6% off the search's."], "structure_in_r²SCAN": {"shape": "One O lies between the sites, with 1 O at 1.47 Å and 1 Ge at 1.81 Å. One H lies between the sites, with 1 O at 1.02 Å. A 4-fold site of Ge is empty, 1.33 Å from the O and 1.01 Å from the H. A 2-fold site of O is empty, 1.46 Å from the O and 2.39 Å from the H. The two empty sites are 1.74 Å apart. Those two atoms are 2.27 Å apart.", "point_group": "C1", "atoms_Å": {"O#1": "0.000 0.000 0.000", "H#2": "0.846 -0.370 -2.075", "O#3": "1.806 -0.106 -1.871", "O#4": "-0.404 -1.389 0.273", "Ge#5": "-1.176 1.163 0.733", "O#6": "-1.970 2.393 -0.199", "O#7": "-0.348 -1.163 -2.799", "Ge#8": "2.729 -0.764 -3.164", "Ge#9": "-2.075 3.757 -1.273", "O#10": "-2.705 5.231 -0.593"}, "largest_force_left_eV/Å": 0.007}, "electrons_in_r²SCAN": {"net_spin_μB": 0, "least_gap_within_one_spin_at_the_k_point_eV": 2.74, "energies_of_other_net_spins_above_it_unrelaxed_with_72_sites_and_one_k_point_eV": {"2 μB": 2.93}}, "top_of_the_host's_phonon_bands_in_r²SCAN": "985 cm⁻¹, from the force constants of a perfect cell of 126 sites. Those lack the long-range field of the longest longitudinal optical waves, which may lie higher, or in a gap. Without that field a gap among the optical bands can also close, and a mode in it then isn't listed.", "local_modes": [{"r²SCAN_wavenumber_cm⁻¹": 2812, "degeneracy": 1, "lies": "185% above the host's phonon bands", "motion": "It mainly stretches O#3–H#2.", "shares_of_its_kinetic_energy": {"H#2": 0.93, "O#3": 0.06}, "moves_for_a_longest_of_1": {"H#2": "-0.98 -0.19 -0.09", "O#3": "0.06 0.02 0.01"}, "changes_of_bonds_with_those_moves": {"H#2–O#3": 1.06}, "direction_of_H#2's_move": "85° from the c axis", "isotopes_in_r²SCAN": [{"change": "D in place of H at H#2", "wavenumber_cm⁻¹": 2056, "shift_cm⁻¹": -756.7, "ratio_of_H's_to_D's": 1.368}, {"change": "¹⁸O in place of ¹⁶O at O#3", "wavenumber_cm⁻¹": 2802, "shift_cm⁻¹": -10.1}], "anharmonic_in_r²SCAN": {"fundamental_cm⁻¹": "not given, as the stretch pulls on the neighbours too hard for one coordinate to describe it, which makes its harmonic value rough too", "change_in_O#3–H#2_in_Å_and_energy_in_eV": ["-0.284 2.781", "-0.142 0.435", "0.000 0.000", "0.142 0.182", "0.284 0.460", "0.425 0.638", "0.567 0.692", "0.709 0.690"]}, "by_method_with_72_sites_and_one_k_point_cm⁻¹": {"r²SCAN": 2752, "HSE06": 2743, "PBEsol": 2208, "RPBE": 2723}, "methods'_range_as_%_of_their_mean": 20.9}, {"r²SCAN_wavenumber_cm⁻¹": 1236, "degeneracy": 1, "lies": "25% above the host's phonon bands", "motion": "H#2 moves across its bond to O#3: a bend, or wag.", "shares_of_its_kinetic_energy": {"H#2": 0.91, "O#3": 0.07}, "moves_for_a_longest_of_1": {"H#2": "0.23 -0.49 -0.84", "O#3": "0.03 0.03 0.05"}, "changes_of_bonds_with_those_moves": {"H#2–O#3": 0.13}, "direction_of_H#2's_move": "33° from the c axis", "isotopes_in_r²SCAN": [{"change": "D in place of H at H#2", "no_value": "It then mixes with other modes, or no longer counts as local."}, {"change": "¹⁸O in place of ¹⁶O at O#3", "wavenumber_cm⁻¹": 1232, "shift_cm⁻¹": -4.7}], "by_method_with_72_sites_and_one_k_point_cm⁻¹": {"r²SCAN": 1243, "HSE06": 1279, "PBEsol": 1265, "RPBE": 1229}, "methods'_range_as_%_of_their_mean": 4.0}, {"r²SCAN_wavenumber_cm⁻¹": 792, "degeneracy": 1, "lies": "in the gap between the host's phonon bands, from 613 to 855 cm⁻¹", "motion": "It's mostly a motion of other atoms, with under a tenth of its kinetic energy on H#2 and O#1.", "shares_of_its_kinetic_energy": {"O#3": 0.74, "Ge#8": 0.17, "O#7": 0.03}, "moves_for_a_longest_of_1": {"O#1": "-0.06 0.01 0.05", "H#2": "0.41 -0.26 -0.34", "O#3": "0.60 -0.34 -0.72", "O#7": "0.19 -0.05 0.03", "Ge#8": "-0.13 0.08 0.17"}, "isotopes_in_r²SCAN": [{"change": "¹⁸O in place of ¹⁶O at O#3", "wavenumber_cm⁻¹": 758, "shift_cm⁻¹": -34.1}], "by_method_with_72_sites_and_one_k_point_cm⁻¹": {"r²SCAN": 792, "HSE06": 810, "PBEsol": 770, "RPBE": 749}, "methods'_range_as_%_of_their_mean": 7.8}, {"r²SCAN_wavenumber_cm⁻¹": 660, "degeneracy": 1, "lies": "in the gap between the host's phonon bands, from 613 to 855 cm⁻¹", "shares_of_its_kinetic_energy": {"O#1": 0.62, "O#4": 0.2, "Ge#5": 0.1}, "moves_for_a_longest_of_1": {"O#1": "0.86 -0.12 -0.49", "O#3": "0.03 -0.04 -0.06", "O#4": "-0.55 -0.14 0.06", "Ge#5": "-0.15 0.06 0.09", "O#6": "0.04 0.04 -0.05"}, "changes_of_bonds_with_those_moves": {"O#1–O#4": 0.51, "O#1–Ge#5": 1.01}, "direction_of_O#1's_move": "60° from the c axis", "isotopes_in_r²SCAN": [{"change": "¹⁸O in place of ¹⁶O at O#1", "wavenumber_cm⁻¹": 639, "shift_cm⁻¹": -21.0}, {"change": "¹⁸O in place of ¹⁶O at O#4", "wavenumber_cm⁻¹": 653, "shift_cm⁻¹": -6.5}]}, {"r²SCAN_wavenumber_cm⁻¹": 383, "degeneracy": 1, "lies": "in the gap between the host's phonon bands, from 330 to 444 cm⁻¹", "motion": "It's mostly a motion of other atoms, with under a tenth of its kinetic energy on H#2 and O#1.", "shares_of_its_kinetic_energy": {"Ge#5": 0.3, "O#6": 0.16, "Ge#9": 0.14, "O#10": 0.08, "O#1": 0.03}, "moves_for_a_longest_of_1": {"O#1": "-0.35 0.00 0.24", "H#2": "-0.02 -0.05 0.04", "O#4": "-0.16 -0.16 -0.14", "Ge#5": "-0.15 0.58 -0.23", "O#6": "0.94 0.26 -0.22", "Ge#9": "-0.08 -0.22 0.37", "O#10": "-0.37 -0.61 0.15"}, "isotopes_in_r²SCAN": [{"change": "¹⁸O in place of ¹⁶O at O#1", "wavenumber_cm⁻¹": 382, "shift_cm⁻¹": -0.7}]}], "light_atoms_in_r²SCAN": [{"atom": "H#2", "neighbours_Å": {"O#3": 1.017}, "nearest_N_O_or_F_that_it_faces": "O#7, at 1.61 Å from it and 2.57 Å from O#3, with an angle of 157° at the H", "principal_axes": [{"axis": "-0.98 -0.18 -0.08", "force_constant_eV/Å²": 27.4, "own_wavenumber_cm⁻¹": 2720, "quartiles_cm⁻¹": [2810, 2810, 2810]}, {"axis": "-0.17 0.50 0.85", "force_constant_eV/Å²": 5.22, "own_wavenumber_cm⁻¹": 1186, "quartiles_cm⁻¹": [1240, 1240, 1240]}, {"axis": "0.11 -0.85 0.52", "force_constant_eV/Å²": 2.84, "own_wavenumber_cm⁻¹": 875, "quartiles_cm⁻¹": [880, 890, 890]}], "harmonic_zero_point_energy_saved_by_D_meV": 84}, {"atom": "O#1", "neighbours_Å": {"O#4": 1.472, "Ge#5": 1.809}, "angle_between_them_°": 111, "principal_axes": [{"axis": "-0.24 0.96 0.13", "force_constant_eV/Å²": 29.1, "own_wavenumber_cm⁻¹": 703, "quartiles_cm⁻¹": [530, 660, 910]}, {"axis": "0.82 0.27 -0.50", "force_constant_eV/Å²": 18.5, "own_wavenumber_cm⁻¹": 560, "quartiles_cm⁻¹": [280, 660, 660]}, {"axis": "-0.52 -0.02 -0.86", "force_constant_eV/Å²": 1.66, "own_wavenumber_cm⁻¹": 168, "quartiles_cm⁻¹": [110, 160, 190]}]}], "bonds_by_method_with_72_sites_and_one_k_point_Å": {"H#2–O#3": {"r²SCAN": 1.02, "HSE06": 1.02, "PBEsol": 1.065, "RPBE": 1.025}, "H#2···O#7": {"r²SCAN": 1.587, "HSE06": 1.552, "PBEsol": 1.463, "RPBE": 1.609}, "O#1–O#4": {"r²SCAN": 1.47, "HSE06": 1.438, "PBEsol": 1.459, "RPBE": 1.483}}, "host_crystal": {"primitive_cell_Å": ["4.9873 0.0000 0.0000", "-2.4936 4.3191 0.0000", "0.0000 0.0000 5.6746"], "supercell_matrices": {"126 sites": [[0, 1, -2], [2, -1, 0], [-3, -2, 0]], "72 sites": [[-1, -2, -1], [1, 2, -1], [2, 0, 1]]}}, "run_times": ["r²SCAN relaxation, force constants and local modes, in VASP, in the small cell (72 atoms): 11,527 s on 16 vCPUs (AMD EPYC).", "r²SCAN relaxation, force constants and local modes, in VASP, in the main cell (126 atoms): 18,260 s on 32 vCPUs (AMD EPYC).", "r²SCAN relaxation and displacements, in VASP, in the small cell (72 atoms): 2,074 s on 16 vCPUs (AMD EPYC).", "HSE06 relaxation and displacements, in VASP, in the small cell (72 atoms): 6,900 s on 32 vCPUs (Intel Xeon).", "PBEsol relaxation and displacements, in VASP, in the small cell (72 atoms): 1,163 s on 16 vCPUs (AMD EPYC).", "RPBE relaxation and displacements, in VASP, in the small cell (72 atoms): 954 s on 16 vCPUs (AMD EPYC).", "r²SCAN single point at another spin, in VASP, in the small cell (72 atoms): 235 s on 16 vCPUs (Intel Xeon)."]}